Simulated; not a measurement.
{"material": "F-43m BP(111)B on R-3m NiBr₂(0001)", "family": "junctions of semiconductors and insulators", "design": {"substrate": "NiBr2", "film": "BP", "fit": 1}, "method": "One abrupt interface between two stoichiometric slabs in vacuum, at 0 K, with the film strained to the substrate. Indices are on the axes of each space group's standard setting. Each crystal was relaxed beforehand in r²SCAN+rVV10 in VASP. The learned potential PET-MAD ranked its faces and endings, and with D3 chose the arrangement, and but for magnetic metals and some other magnets set the film's thinning and inner displacements and each slab's far face, which DFT holds as they are. r²SCAN+rVV10 in our DFT code (PAW, 480 eV, dipole correction) relaxed up to 6 Å on each side of the interface, and the same atoms of each slab alone, for up to three pairs of endings. The values are those of the pair whose joined cell has the lowest energy in that DFT, once their unlike far faces are allowed for. The joined cells have the same atoms, and what one far face costs more than another is taken from single points of the same method, on slabs as wide as one repeat of the ending, which have those far faces, as the potential relaxed them, under the same top. Band edges are those of the unstrained bulk crystals in HSE06, plus any spin–orbit shift, lined up by the atoms' potentials in each slab's middle, and followed to the interface along any field there. The spin–orbit shifts of NiBr₂ are from r²SCAN in VASP.", "check_against_measurements": {"summary": "The valence offsets were compared with published measurements on 103 pairs, whatever face was measured, and the conduction offsets on 40, many of them derived from measured gaps. They were 0.91 and 0.93 eV off (root mean square). Half of the valence offsets were within 0.38 eV, but 19 missed by over 1 eV, and the worst by 3.9 eV. Sorted afterwards, those with a face that is said to be made neutral by a partly filled plane, or with a warning of a field, did no better than predicting no change, and those with a gap of over 6 eV were about 1.2 eV off. The work and the dipole are unchecked. About a fifth of the library was added after this comparison: most of its magnets, ordered alloys and semimetals, every crystal of over 24 atoms, and those with Pr, Nd or a noble gas.", "properties": {"valence offset": {"bar": "missed, with a mean error in a change of 0.92 eV, against a bar of 0.35 and 1.76 for predicting no change", "least_change_taken_as_resolved": "0.95 eV"}, "conduction offset": {"bar": "missed, with a mean error in a change of 0.70 eV, against a bar of 0.35 and 1.42 for predicting no change", "least_change_taken_as_resolved": "0.95 eV"}}}, "known_limit": "Our DFT code often warns that a k-mesh, which is shifted off Γ, lacks the crystal's symmetry. For 107 bulk crystals with that warning, the HSE06 gaps were within 0.1 eV of VASP's. Its effect on the slabs is untested.", "warnings": ["HSE06 can miss a magnet's gap by over 1 eV. It makes those of iron(III)'s and chromium(III)'s oxides too wide, and those of manganese(II)'s compounds too narrow.", "Nothing tests how far the two crystals would react in time, or whether this interface could be grown. Other faces, endings or oxygen contents can give very different values."], "caution": "Some of these results are doubtful; see the notes after them.", "substrate": {"formula": "NiBr2", "space_group": "R-3m", "lattice_lengths_A": [3.643, 3.643, 18.213], "face": "(0001)", "cells_in_the_ending": 1, "outer_planes_before_relaxing": "Br, Ni at 1.4 Å, Br at 2.8 Å", "on_the_relaxed_bare_face": "each element's outermost atom lies at a depth of 0.0 Å for Br and 1.4 Å for Ni", "hse06_gap_eV": 3.27, "r2scan_rvv10_gap_without_spin_orbit_coupling_eV": 1.82, "spin_orbit_coupling_included": true, "bare_ionisation_energy_eV": 7.15, "bare_electron_affinity_eV": 3.88}, "film": {"formula": "BP", "space_group": "F-43m", "lattice_lengths_A": [4.527, 4.527, 4.527], "face": "(111)B", "cells_in_the_ending": 4, "outer_planes_before_relaxing": "B, P₄ at 2.0 Å, B₄ at 2.6 Å", "on_the_relaxed_bare_face": "each element's outermost atom lies at a depth of 0.0 Å for B and 0.5 Å for P", "note": "The lattice lengths are the unstrained crystal's, and the bare levels the strained film's.", "hse06_gap_eV": 1.95, "r2scan_rvv10_gap_without_spin_orbit_coupling_eV": 1.38, "spin_orbit_coupling_included": false, "bare_ionisation_energy_eV": 5.59, "bare_electron_affinity_eV": 3.65}, "fit": "4 cells of BP(111)B on 3 of NiBr₂(0001), with [1-10] along [1-100], in 34.5 Å² and 99 atoms; the film is strained by −1.4% and −1.4% in the plane and +0.4% along its normal", "values": {"valence_offset_eV": 1.3, "conduction_offset_eV": -0.02, "work_of_separation_J_per_m2": 0.27, "shortest_distance_across_A": 3.54, "interface_dipole_eV": -0.26, "alignment": "between types I and II, as the two conduction edges are nearly level"}, "standard_errors": {}, "definitions": {"valence_offset_eV": "The film's valence edge less the substrate's.", "conduction_offset_eV": "The film's conduction edge less the substrate's.", "work_of_separation_J_per_m2": "The energy to part the interface into two relaxed slabs, with the film still strained.", "shortest_distance_across_A": "The shortest distance between an atom of the substrate and one of the film.", "interface_dipole_eV": "How far joining raises the film's levels against the substrate's, from where a common vacuum level puts them."}, "search": ["the learned potential PET-MAD, with D3's dispersion, relaxed 32 placings of 2 pairs of endings, and has a work of separation of 0.24 J/m² for this one", "NiBr₂ ends, before relaxing and in one cell of its face, in Br, Ni at 1.4 Å, Br at 2.8 Å", "BP(111)B is made neutral by a partly filled outer plane, and ends, before relaxing and in 4 cells of its face, in B, P₄ at 2.0 Å, B₄ at 2.6 Å", "the potential has no spin, and was given Mg in place of Ni", "in the search, magnetic NiBr₂ kept its bulk's structure throughout"], "other_endings": ["in the same DFT with BP ending in P₃, B₄ at 0.7 Å, P₄ at 2.6 Å, which ranks 0.30 J/m² behind: valence offset +1.10 eV, conduction offset −0.22 eV, dipole +0.31 eV and work of separation 0.32 J/m², with a bare ionisation energy of 6.35 eV for BP and P–Br nearest across (its joined cell's furthest atom, of B, moved 0.45 Å; less sure, for states deep in a bare slab's gap)"], "bonding": "shortest distance across 3.54 Å (B–Br, the film's atom first); contacts within 1.17 times their covalent radii and 0.7 Å of both atoms' shortest: none", "magnetism": ["bulk NiBr₂ is antiferromagnetic, with 1.5 µB on Ni, which came lowest from 4 collinear starts in VASP's r²SCAN before it was relaxed, by 5 meV for each magnetic atom; longer and non-collinear orders weren't tried, and the real crystal's may differ", "in our DFT code's spheres, which differ from VASP's, its magnetic atoms nearest the interface have 1.5 µB on Ni, against 1.5 µB on Ni at the bare face; inside the slab they have 1.5 µB on Ni", "NiBr₂'s cells are counted as magnetic ones, and its slab's moments needn't cancel", "NiBr₂'s spin–orbit shifts are for one arbitrary direction of its spins", "with spins started as in the bulk, the joined cell has 6.0 µB, and its parts 6.0"], "moments_of_the_structures_atoms_bohr_magnetons": [0.17, 1.53, 0.17, -0.17, -1.53, -0.17, 0.17, 1.53, 0.17, 0.17, 1.53, 0.17, -0.17, -1.53, -0.17, 0.17, 1.53, 0.17, 0.17, 1.53, 0.17, -0.17, -1.53, -0.17, 0.17, 1.53, 0.17, -0.0, -0.0, -0.0, 0.0, 0.0, 0.0, 0.0, -0.0, 0.0, 0.0, -0.0, 0.0, -0.0, 0.0, 0.0, 0.0, -0.0, -0.0, 0.0, 0.0, 0.0, 0.0, 0.0, 0.0, 0.0, 0.0, 0.0, 0.0, 0.0, 0.0, 0.0, 0.0, 0.0, 0.0, 0.0, 0.0, 0.0, 0.0, 0.0, 0.0, 0.0, 0.0, 0.0, 0.0, 0.0, 0.0, 0.0, 0.0, 0.0, 0.0, 0.0, 0.0, 0.0, 0.0, 0.0, 0.0, 0.0, 0.0, 0.0, 0.0, 0.0, 0.0, 0.0, 0.0, 0.0, 0.0, 0.0, 0.0, 0.0, 0.0, 0.0, -0.0], "structure": {"cell_A": [[0.0, 6.31, 0.0], [-5.464, -3.155, 0.0], [0.0, 0.0, 53.76]], "symbols": "Br Ni Br Br Ni Br Br Ni Br Br Ni Br Br Ni Br Br Ni Br Br Ni Br Br Ni Br Br Ni Br B B B P P P P B B B B P P P P B B B B P P P P B B B B P P P P B B B B P P P P B B B B P P P P B B B B P P P P B B B B P P P P B B B B P P P P B", "substrate_atoms": 27, "positions_from_the_learned_potential_A": [[-3.64, 0.0, 6.91], [-1.82, 1.05, 8.33], [-3.64, 2.1, 9.75], [-1.82, 1.05, 12.98], [-3.64, 2.1, 14.4], [-3.64, 0.0, 15.82], [-3.64, 2.1, 19.05], [-3.64, 0.0, 20.47], [-1.82, 1.05, 21.89], [-5.46, 3.15, 6.91], [-3.64, 4.21, 8.33], [-5.46, -1.05, 9.75], [-3.64, 4.21, 12.98], [-5.46, -1.05, 14.4], [-5.46, 3.15, 15.82], [-5.46, -1.05, 19.05], [0.0, 0.0, 20.47], [-3.64, -2.1, 21.89], [-1.82, 3.15, 6.91], [-5.46, 1.05, 8.33], [-1.82, 5.26, 9.75], [-5.46, 1.05, 12.98], [-1.82, 5.26, 14.4], [-1.82, 3.15, 15.82], [-1.82, 5.26, 19.05], [-1.82, 3.15, 20.47], [-0.0, 4.21, 21.89], [-3.73, 2.06, 46.85], [-3.73, -1.01, 46.85], [-1.07, 0.53, 46.85], [-1.89, 5.18, 46.66], [-1.89, 2.19, 46.66], [-4.76, 0.53, 46.66], [-4.67, -2.63, 46.61], [-1.92, 2.11, 44.63], [-1.92, -1.06, 44.62], [-4.66, -2.63, 44.57], [-4.67, 0.52, 44.62], [-0.11, 5.25, 43.95], [-0.11, 2.11, 43.95], [-2.84, 0.52, 43.98], [-2.83, 3.68, 43.95], [-0.11, 2.1, 42.0], [-0.11, 5.26, 42.0], [-2.84, 3.68, 42.0], [-2.84, 0.52, 42.0], [-3.75, 2.1, 41.34], [-3.75, -1.05, 41.34], [-1.02, 0.52, 41.34], [-1.02, 3.68, 41.34], [-3.75, -1.05, 39.38], [-3.75, 2.1, 39.38], [-1.02, 3.68, 39.38], [-1.02, 0.52, 39.38], [-1.93, 2.1, 38.71], [-1.93, -1.05, 38.71], [-4.66, -2.63, 38.71], [-4.66, 0.52, 38.71], [-1.93, -1.05, 36.75], [-1.93, 2.1, 36.75], [-4.66, 0.52, 36.75], [-4.66, -2.63, 36.75], [-0.11, 2.1, 36.09], [-0.11, 5.26, 36.09], [-2.84, 3.68, 36.09], [-2.84, 0.52, 36.09], [-0.11, 5.26, 34.13], [-0.11, 2.1, 34.13], [-2.84, 0.52, 34.13], [-2.84, 3.68, 34.13], [-3.75, -1.05, 33.46], [-3.75, 2.1, 33.46], [-1.02, 3.68, 33.46], [-1.02, 0.52, 33.46], [-3.75, 2.1, 31.5], [-3.75, -1.05, 31.5], [-1.02, 0.52, 31.5], [-1.02, 3.68, 31.5], [-1.93, -1.05, 30.84], [-1.93, 2.1, 30.84], [-4.66, 0.52, 30.84], [-4.66, -2.63, 30.84], [-1.95, 2.1, 28.89], [-1.92, -1.05, 28.84], [-4.65, -2.65, 28.89], [-4.64, 0.54, 28.89], [-0.1, 5.25, 28.17], [-0.1, 2.1, 28.37], [-2.84, 0.53, 28.16], [-2.84, 3.68, 28.17], [-0.1, 2.11, 26.54], [-0.02, 5.26, 26.15], [-2.87, 3.61, 26.15], [-2.87, 0.59, 26.15], [-3.74, 2.1, 25.34], [-3.8, -1.05, 25.58], [-0.98, 0.58, 25.58], [-0.99, 3.63, 25.58], [-0.1, 2.1, 24.79]], "relaxed_positions_A": [[-3.64, 0.0, 6.91], [-1.82, 1.05, 8.33], [-3.64, 2.1, 9.75], [-1.82, 1.05, 12.98], [-3.64, 2.1, 14.4], [-3.64, 0.0, 15.82], [-3.64, 2.1, 19.05], [-3.64, -0.0, 20.47], [-1.83, 1.05, 21.89], [-5.46, 3.15, 6.91], [-3.64, 4.21, 8.33], [-5.46, -1.05, 9.75], [-3.64, 4.21, 12.98], [-5.46, -1.05, 14.4], [-5.46, 3.15, 15.82], [-5.46, -1.05, 19.05], [-0.0, 0.0, 20.47], [-3.64, -2.1, 21.89], [-1.82, 3.15, 6.91], [-5.46, 1.05, 8.33], [-1.82, 5.26, 9.75], [-5.46, 1.05, 12.98], [-1.82, 5.26, 14.4], [-1.82, 3.15, 15.82], [-1.82, 5.26, 19.05], [-1.82, 3.16, 20.47], [-0.0, 4.21, 21.89], [-3.73, 2.07, 46.85], [-3.73, -1.0, 46.85], [-1.07, 0.53, 46.85], [-1.88, 5.18, 46.66], [-1.89, 2.19, 46.66], [-4.76, 0.53, 46.66], [-4.66, -2.63, 46.61], [-1.92, 2.11, 44.63], [-1.92, -1.06, 44.63], [-4.66, -2.63, 44.57], [-4.67, 0.52, 44.63], [-0.11, 5.25, 43.95], [-0.11, 2.11, 43.96], [-2.83, 0.52, 43.98], [-2.83, 3.68, 43.96], [-0.1, 2.1, 42.0], [-0.1, 5.26, 42.0], [-2.84, 3.68, 42.0], [-2.84, 0.53, 42.0], [-3.75, 2.1, 41.34], [-3.75, -1.05, 41.34], [-1.01, 0.52, 41.34], [-1.01, 3.68, 41.34], [-3.75, -1.05, 39.38], [-3.75, 2.1, 39.38], [-1.01, 3.68, 39.38], [-1.01, 0.53, 39.38], [-1.92, 2.1, 38.71], [-1.92, -1.05, 38.71], [-4.66, -2.63, 38.71], [-4.66, 0.52, 38.71], [-1.92, -1.05, 36.75], [-1.92, 2.1, 36.75], [-4.66, 0.53, 36.75], [-4.66, -2.63, 36.75], [-0.1, 2.1, 36.09], [-0.1, 5.26, 36.09], [-2.84, 3.68, 36.09], [-2.84, 0.52, 36.09], [-0.1, 5.26, 34.13], [-0.1, 2.1, 34.13], [-2.84, 0.53, 34.13], [-2.84, 3.68, 34.13], [-3.75, -1.05, 33.46], [-3.75, 2.1, 33.46], [-1.01, 3.68, 33.46], [-1.01, 0.52, 33.46], [-3.75, 2.1, 31.5], [-3.75, -1.05, 31.5], [-1.01, 0.53, 31.5], [-1.01, 3.68, 31.5], [-1.92, -1.05, 30.84], [-1.92, 2.1, 30.84], [-4.66, 0.52, 30.84], [-4.66, -2.63, 30.84], [-1.95, 2.1, 28.88], [-1.92, -1.05, 28.85], [-4.64, -2.65, 28.88], [-4.64, 0.55, 28.88], [-0.1, 5.26, 28.17], [-0.1, 2.1, 28.36], [-2.83, 0.52, 28.17], [-2.84, 3.68, 28.17], [-0.1, 2.11, 26.53], [-0.03, 5.26, 26.15], [-2.87, 3.62, 26.15], [-2.87, 0.59, 26.15], [-3.74, 2.1, 25.33], [-3.8, -1.05, 25.59], [-0.98, 0.57, 25.59], [-0.99, 3.64, 25.59], [-0.1, 2.1, 24.79]], "largest_force_eV_per_A": 0.022}, "notes_on_the_results": {"warnings": ["The slab of BP carries a field, by which its levels are put 0.17 eV higher at the interface than in its middle. The values are less sure for that.", "Alone, the slab of BP has states deep in its gap, as a face that isn't fully reconstructed does. Its bare levels, the dipole and the work may therefore be far from a real surface's, and so may the line-up where the crystals hardly bond.", "The joined cell has rearranged, moving an atom of B in BP by 2.2 Å, and another search could end elsewhere.", "Alone, the slab of BP has rearranged, moving an atom of B by 2.2 Å. Its bare levels are that slab's, and the work is measured against it.", "The comparison with measurements ranked the pairs of endings by their works of separation less the learned potential's costs of cutting their faces, and wasn't repeated with this ranking."]}, "run_times": ["structure search with the learned potential PET-MAD and D3 (99 atoms): 242 s on 16 vCPUs (Intel Xeon).", "r²SCAN+rVV10 potentials and edges of a bulk crystal in our DFT code, 2 runs (2 to 6 atoms): 6 to 11 s each on 16 vCPUs (Intel Xeon).", "HSE06 band edges of a bulk crystal in our DFT code, 2 runs (2 to 6 atoms): 7 to 20 s each on 16 vCPUs (Intel Xeon).", "r²SCAN+rVV10 relaxation of a slab in our DFT code, 5 runs (27 to 99 atoms): 26 to 978 s each on 16 vCPUs (AMD EPYC, Intel Xeon).", "r²SCAN+rVV10 single point of a slab in our DFT code, 5 runs (27 to 99 atoms): 12 to 146 s each on 16 vCPUs (AMD EPYC, Intel Xeon).", "r²SCAN+rVV10 single points of two or three slabs that differ in their far faces, for the ranking, in our DFT code (72 to 80 atoms): 152 s on 16 vCPUs (Intel Xeon).", "HSE06 band edges of NiBr₂, at listed points and over the zone, in our DFT code (6 atoms): 19 s on 16 vCPUs (AMD EPYC).", "HSE06 band edges of BP, at listed points and over the zone, in our DFT code (2 atoms): 7 s on 16 vCPUs (AMD EPYC)."]}